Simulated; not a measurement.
{"formula": "YCoS3", "space_group": "Pnma", "property": "effective masses", "method": {"name": "r²SCAN without spin–orbit coupling or phonons, as the bare bands' conductivity masses, averaged over each edge's carriers at 300 K", "program": "The DFT code and BoltzTraP2 26.3.1", "known_error": "We have no test on the edges of a gap that may lie between d levels, whose masses depend strongly on the functional."}, "notes": ["A carrier's mass is the harmonic mean over directions.", "The distance to the next band is the least at one k-point, among the states within 0.1 eV of the edge.", "Coordinates of k are in the reciprocal axes of the conventional cell."], "caution": "Some of these results are doubtful; see the notes after them.", "values": {"electron_mass_mₑ": 1.1, "electron_masses_by_direction_mₑ": {"along b": 0.89, "along c": 0.95, "along a": 1.7}, "electron_density_of_states_mass_mₑ": 3.9, "effective_density_of_conduction_states_at_300_K_per_cm3": 1.9e+20, "conduction_bottom_at": "near k = (0, 0.3, 0.4)", "distance_to_the_next_conduction_band_eV": 0.0, "hole_mass_mₑ": 0.55, "hole_masses_by_direction_mₑ": {"along b": 0.3, "along a": 0.67, "along c": 1.8}, "hole_density_of_states_mass_mₑ": 0.69, "effective_density_of_valence_states_at_300_K_per_cm3": 1.4e+19, "valence_top_at": "Γ", "distance_to_the_next_valence_band_eV": 0.17}, "structure": {"cell": {"a": 7.581, "b": 3.602, "c": 12.431}, "sites": [["Y", "4c", 0.0882, 0.25, 0.1729], ["Co", "4c", 0.3322, 0.25, 0.9535], ["S", "4c", 0.1944, 0.25, 0.7899], ["S", "4c", 0.3412, 0.25, 0.5046], ["S", "4c", 0.5017, 0.25, 0.0996]], "relaxed_in": "r²SCAN", "starting_structure": "a guess, made by putting other elements into a known structure and scaling its cell"}, "ground_state": {"method": "r²SCAN", "program": "dft", "energy_above_hull_meV_per_atom": 69, "magnetic_order": "none"}, "notes_on_the_results": {"notes": ["HSE06 puts the conduction bottom at Γ, so the electrons' masses may differ from these.", "The gap of these bands, 0.41 eV, is well under HSE06's with spin–orbit coupling, 0.98, but HSE06 can overstate the gaps of such compounds, so either may be the nearer.", "The remaining notes are on the crystal's structure and ground state.", "In r²SCAN, a gap as narrow as this crystal's is often half the real one, or less."]}, "run_times": {"this_property": ["r²SCAN single point with band energies, 6 runs (20 atoms, 72 k-points): from 13 s (bands at 42 k-points) to 42 s (bands at 320 k-points) on 16 vCPUs (AMD EPYC), summing to 3.2 min.", "r²SCAN single point with band energies (20 atoms, 72 k-points, bands at 1 k-point): 21 s on 4 vCPUs (AMD EPYC).", "BoltzTraP2, band interpolation and Boltzmann transport (20 atoms, 6 bands, 735 irreducible k-points): 16 s on 4 vCPUs (AMD EPYC).", "Together these used 54 vCPU-minutes."]}}